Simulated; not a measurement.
{"series": "Ordered monolayers: R–PO(OH)₂ → RPO₃H* + ½ H₂; bare ZrN(100); 3.18 molecules per nm²", "what_changes": "the tail", "about": "These values are gathered from the members' own records, and the series may have further members that aren't given here. A pair of members is compared in the methods that have both. The methods disagree on it if two put it in opposite orders, each by more than any stated margin, and it's otherwise too close to tell if one is within that margin. Signs are counted likewise. A percentage is null where the mean size is within the margin. Agreement between methods doesn't show that they're right.", "quantities": [{"quantity": "the energy of the equation, per molecule, in eV", "methods_and_checks": ["Plane-wave PAW DFT in VASP 6.6.1, at 0 K with no vibrations. rev-vdW-DF2 relaxed the structures, and r²SCAN+rVV10, optB88-vdW and BEEF-vdW are single points on those. This slab is thin: with four more planes, one layer's change of work function went from 0.13 to 0.28 eV, and the energy moved by at most 0.05 eV (4%). These calculations missed our marks against measured monolayers, as their changes of work function are off by 69 to 87%, mostly too negative, and their energies are unchecked. A second, harder search of 55 random layers found a packing over 0.1 eV lower for 3 of them, by up to 0.3 eV (16%). It moved their changes of work function, which depend strongly on the packing, by about 0.14 eV (12%) on average, and by up to 1.6 eV."], "members": [{"member": "R = butyl", "rev-vdW-DF2": -4.15, "r²SCAN+rVV10": -4.48, "optB88-vdW": -4.5, "BEEF-vdW": -3.79}, {"member": "R = phenyl", "rev-vdW-DF2": -4.13, "r²SCAN+rVV10": -4.46, "optB88-vdW": -4.47, "BEEF-vdW": -3.83}, {"member": "R = octyl", "rev-vdW-DF2": -4.45, "r²SCAN+rVV10": -4.77, "optB88-vdW": -4.93, "BEEF-vdW": -4.07}, {"member": "R = 1H,1H,2H,2H-perfluorodecyl", "rev-vdW-DF2": -4.33, "r²SCAN+rVV10": -4.8, "optB88-vdW": -5.03, "BEEF-vdW": -4.32}, {"member": "R = dodecyl", "rev-vdW-DF2": -4.77, "r²SCAN+rVV10": -5.07, "optB88-vdW": -5.38, "BEEF-vdW": -4.36}, {"member": "R = octadecyl", "rev-vdW-DF2": -5.24, "r²SCAN+rVV10": -5.51, "optB88-vdW": -6.05, "BEEF-vdW": -4.77}], "agreement": {"margin": 0.1, "all methods": {"on_each_member's_sign": {"agree": 6, "disagree": 0}, "on_each_pair's_order": {"agree": 12, "disagree": 1, "too_close_to_tell": 2}}, "r²SCAN+rVV10 against rev-vdW-DF2": {"on_each_member's_sign": {"agree": 6, "disagree": 0}, "on_each_pair's_order": {"agree": 13, "disagree": 0, "too_close_to_tell": 2}, "mean_difference": -0.337, "mean_absolute_difference_as_percent_of_the_mean_size": 7.5, "mean_absolute_difference_in_changes_between_members_as_percent_of_their_mean_size": 14.6}, "optB88-vdW against rev-vdW-DF2": {"on_each_member's_sign": {"agree": 6, "disagree": 0}, "on_each_pair's_order": {"agree": 13, "disagree": 0, "too_close_to_tell": 2}, "mean_difference": -0.548, "mean_absolute_difference_as_percent_of_the_mean_size": 12.2, "mean_absolute_difference_in_changes_between_members_as_percent_of_their_mean_size": 46.9}, "BEEF-vdW against rev-vdW-DF2": {"on_each_member's_sign": {"agree": 6, "disagree": 0}, "on_each_pair's_order": {"agree": 12, "disagree": 1, "too_close_to_tell": 2}, "mean_difference": 0.322, "mean_absolute_difference_as_percent_of_the_mean_size": 7.1, "mean_absolute_difference_in_changes_between_members_as_percent_of_their_mean_size": 35.2}}}, {"quantity": "the change of work function, in eV", "methods_and_checks": ["Plane-wave PAW DFT in VASP 6.6.1, at 0 K with no vibrations. rev-vdW-DF2 relaxed the structures, and r²SCAN+rVV10, optB88-vdW and BEEF-vdW are single points on those. This slab is thin: with four more planes, one layer's change of work function went from 0.13 to 0.28 eV, and the energy moved by at most 0.05 eV (4%). These calculations missed our marks against measured monolayers, as their changes of work function are off by 69 to 87%, mostly too negative, and their energies are unchecked. A second, harder search of 55 random layers found a packing over 0.1 eV lower for 3 of them, by up to 0.3 eV (16%). It moved their changes of work function, which depend strongly on the packing, by about 0.14 eV (12%) on average, and by up to 1.6 eV."], "members": [{"member": "R = butyl", "rev-vdW-DF2": 0.21, "r²SCAN+rVV10": 0.34, "optB88-vdW": 0.26, "BEEF-vdW": 0.28}, {"member": "R = phenyl", "rev-vdW-DF2": 0.01, "r²SCAN+rVV10": 0.13, "optB88-vdW": 0.05, "BEEF-vdW": 0.1}, {"member": "R = octyl", "rev-vdW-DF2": 0.17, "r²SCAN+rVV10": 0.29, "optB88-vdW": 0.21, "BEEF-vdW": 0.24}, {"member": "R = 1H,1H,2H,2H-perfluorodecyl", "rev-vdW-DF2": 1.13, "r²SCAN+rVV10": 1.24, "optB88-vdW": 1.19, "BEEF-vdW": 1.25}, {"member": "R = dodecyl", "rev-vdW-DF2": 0.17, "r²SCAN+rVV10": 0.3, "optB88-vdW": 0.21, "BEEF-vdW": 0.25}, {"member": "R = octadecyl", "rev-vdW-DF2": 0.15, "r²SCAN+rVV10": 0.27, "optB88-vdW": 0.19, "BEEF-vdW": 0.22}], "agreement": {"margin": 0.3, "all methods": {"on_each_member's_sign": {"agree": 1, "disagree": 0, "too_close_to_tell": 5}, "on_each_pair's_order": {"agree": 5, "disagree": 0, "too_close_to_tell": 10}}, "r²SCAN+rVV10 against rev-vdW-DF2": {"on_each_member's_sign": {"agree": 1, "disagree": 0, "too_close_to_tell": 5}, "on_each_pair's_order": {"agree": 5, "disagree": 0, "too_close_to_tell": 10}, "mean_difference": 0.122, "mean_absolute_difference_as_percent_of_the_mean_size": 39.7, "mean_absolute_difference_in_changes_between_members_as_percent_of_their_mean_size": 2.2}, "optB88-vdW against rev-vdW-DF2": {"on_each_member's_sign": {"agree": 1, "disagree": 0, "too_close_to_tell": 5}, "on_each_pair's_order": {"agree": 5, "disagree": 0, "too_close_to_tell": 10}, "mean_difference": 0.045, "mean_absolute_difference_as_percent_of_the_mean_size": 14.7, "mean_absolute_difference_in_changes_between_members_as_percent_of_their_mean_size": 2.2}, "BEEF-vdW against rev-vdW-DF2": {"on_each_member's_sign": {"agree": 1, "disagree": 0, "too_close_to_tell": 5}, "on_each_pair's_order": {"agree": 5, "disagree": 0, "too_close_to_tell": 10}, "mean_difference": 0.0833, "mean_absolute_difference_as_percent_of_the_mean_size": 27.2, "mean_absolute_difference_in_changes_between_members_as_percent_of_their_mean_size": 5.5}}}]}